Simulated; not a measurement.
{"material": "Fm-3m Na₂Te(110) on I4/mmm KrF₂(112)", "family": "junctions of semiconductors and insulators", "design": {"substrate": "KrF2", "film": "Na2Te", "fit": 1}, "method": "Our DFT code. r²SCAN+rVV10 with PAW at 480 eV and a dipole correction, on two stoichiometric slabs that meet at one interface, in vacuum. A metal's slab is about 12 Å thick, and another's about 18 to 22 Å, or less in the densest crystals. The learned potential PET-MAD, with D3, thins the strained film, relaxes each slab's far face, and searches the placings of a few stored endings. It moves a magnetic metal, and some other magnets, only as a whole, and those thin as a usual metal does. For up to three pairs of endings, DFT then relaxes up to 6 Å on each side of the interface, with the rest of the film rigid, and the same atoms of each slab alone. The values are those of the pair with the highest work of separation less the cost of its two cuts, which is the potential's less what the bare slabs gain in DFT. Band edges are the unstrained bulk crystals' in HSE06, plus spin–orbit shifts from r²SCAN in VASP where an element is as heavy as Cu (in a magnet, only with Se, Br, Te or I). They are lined up by the atoms' potentials in each slab's middle, and followed to the interface along any field there. Where a metal's carriers enter r²SCAN's own bands, they are read just behind the relaxed atoms. The crystals were relaxed once beforehand in VASP's r²SCAN+rVV10, and PET-MAD ranked their faces.", "check_against_measurements": {"summary": "The valence offsets were compared with published measurements on 103 pairs, whatever face was measured, and the conduction offsets on 40, many of them derived from measured gaps. They were 0.91 and 0.93 eV off (root mean square). Half of the valence offsets were within 0.38 eV, but 19 missed by over 1 eV, and the worst by 3.9 eV. Sorted afterwards, those with a face that is said to be made neutral by a partly filled plane, or with a warning of a field, did no better than predicting no change, and those with a gap of over 6 eV were about 1.2 eV off. The work and the dipole are unchecked. About a fifth of the library was added after this comparison: most of its magnets, ordered alloys and semimetals, every crystal of over 24 atoms, and those with Pr, Nd or a noble gas.", "properties": {"valence offset": {"bar": "missed, with a mean error in a change of 0.92 eV, against a bar of 0.35 and 1.76 for predicting no change", "least_change_taken_as_resolved": "0.95 eV"}, "conduction offset": {"bar": "missed, with a mean error in a change of 0.70 eV, against a bar of 0.35 and 1.42 for predicting no change", "least_change_taken_as_resolved": "0.95 eV"}}}, "known_limit": "Our DFT code often warns that a k-mesh, which is shifted off Γ, lacks the crystal's symmetry. For 107 bulk crystals with that warning, the HSE06 gaps were within 0.1 eV of VASP's. Its effect on the slabs is untested.", "no_result": "In the learned potential PET-MAD the two crystals' atoms mix at once, so the search found no abrupt interface.", "run_times": ["HSE06 band edges of a bulk crystal in our DFT code, 2 runs (3 atoms): 5 to 6 s each on 16 vCPUs (AMD EPYC).", "r²SCAN+rVV10 potentials and edges of a bulk crystal in our DFT code, 2 runs (3 atoms): 4 to 5 s each on 16 vCPUs (AMD EPYC)."]}